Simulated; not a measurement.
{"series": "Local modes of an interstitial H paired with another defect, in wurtzite GaN", "what_changes": "the partner, with the pair's charge", "about": "These values are gathered from the members' own records, and the series may have further members that aren't given here. A pair of members is compared in the methods that have both. The methods disagree on it if two put it in opposite orders, each by more than any stated margin, and it's otherwise too close to tell if one is within that margin. Signs are counted likewise. A percentage is null where the mean size is within the margin. Agreement between methods doesn't show that they're right.", "quantities": [{"quantity": "the harmonic wavenumber of the highest local vibrational mode of the defect's light atoms and their neighbours, in cm⁻¹", "methods_and_checks": ["Plane-wave PAW DFT in VASP, by finite displacements, in cells of 64 to 224 sites. Each method relaxes the defect itself, on one fixed lattice. A mode counts as local only outside the host's phonon bands, so a defect with none may still vibrate faster than one whose mode lies in a gap between them. Another method's value is for the mode that is highest in r²SCAN, though it may not be that method's own highest. It's r²SCAN's value times their ratio, which may be from a smaller cell or fewer k-points. A small v is a vacancy. For modes of H, r²SCAN passed a check against 43 measured lines, mostly stretches, in Si, Ge, III–V and II–VI compounds and oxides. Taking the anharmonic fundamental where one is given, it was 3.3% off on average and 12% at worst, and its changes between defects in one host were 15% off, with the right sign in all 61 that were over 3%. Ten of those stretches have only a harmonic value, which was 5% too high on average. With the same anharmonic shifts, HSE06 was about 4% off (mostly too high), PBEsol 6% (mostly too low) and RPBE 3%."], "members": [{"member": "v_Ga–H_i(-1)", "note": "In r²SCAN it lies 342% above the host's phonon bands. The light atom with the largest share is H (93%), which is nearest to N at 1.03 Å.", "r²SCAN": 3278.0, "HSE06": 3329.0}, {"member": "v_Ga–H_i(-2)", "note": "In r²SCAN it lies 336% above the host's phonon bands. The light atom with the largest share is H (93%), which is nearest to N at 1.03 Å.", "r²SCAN": 3238.0, "HSE06": 3302.0, "PBEsol": 3098.0, "RPBE": 3181.0}, {"member": "v_N–H_i(+2)", "note": "In r²SCAN it lies 4% above the host's phonon bands, but so near them that the longest longitudinal optical waves, which the cell lacks, may reach it. The light atom with the largest share is H (47%), which is nearest to Ga at 2.06 Å and Ga at 2.07 Å. The H is substitutional.", "r²SCAN": 776.0, "HSE06": 788.0, "PBEsol": 741.0, "RPBE": 766.0}, {"member": "v_N–H_i(0)", "note": "In r²SCAN it lies 141% above the host's phonon bands. The light atom with the largest share is H (98%), which is nearest to Ga at 1.66 Å and Ga at 1.68 Å.", "r²SCAN": 1788.0, "HSE06": 1750.0, "PBEsol": 1735.0, "RPBE": 1790.0}, {"member": "H_i–H_i(0)", "note": "In r²SCAN it lies 497% above the host's phonon bands. The light atom with the largest share is H (51%), which is nearest to H at 0.73 Å.", "r²SCAN": 4430.0, "HSE06": 4447.0, "PBEsol": 4127.0, "RPBE": 4323.0}, {"member": "Li_Ga–H_i(-1)", "note": "In r²SCAN it lies 380% above the host's phonon bands. The light atom with the largest share is H (94%), which is nearest to N at 1.01 Å and Li at 1.81 Å.", "r²SCAN": 3562.0, "HSE06": 3610.0, "PBEsol": 3430.0, "RPBE": 3527.0}, {"member": "Be_Ga–H_i(0)", "note": "In r²SCAN it lies 379% above the host's phonon bands. The light atom with the largest share is H (94%), which is nearest to N at 1.01 Å.", "r²SCAN": 3553.0, "HSE06": 3600.0, "PBEsol": 3408.0, "RPBE": 3488.0}, {"member": "B_Ga–H_i(+1)", "note": "In r²SCAN it lies 373% above the host's phonon bands. The light atom with the largest share is H (94%), which is nearest to N at 1.01 Å.", "r²SCAN": 3514.0, "HSE06": 3587.0, "PBEsol": 3375.0, "RPBE": 3452.0}, {"member": "H_i–N_i(+1)", "note": "In r²SCAN it lies 328% above the host's phonon bands. The light atom with the largest share is H (94%), which is nearest to N at 1.03 Å.", "r²SCAN": 3175.0, "HSE06": 3237.0, "PBEsol": 3002.0, "RPBE": 3095.0}, {"member": "H_i–N_i(0)", "note": "In r²SCAN it lies 340% above the host's phonon bands. The light atom with the largest share is H (94%), which is nearest to N at 1.02 Å.", "r²SCAN": 3268.0, "HSE06": 3323.0, "PBEsol": 3100.0, "RPBE": 3187.0}, {"member": "O_N–H_i(0)", "note": "In r²SCAN it lies 143% above the host's phonon bands. The light atom with the largest share is H (98%), which is nearest to Ga at 1.70 Å and Ga at 1.70 Å.", "r²SCAN": 1801.0, "HSE06": 1791.0, "PBEsol": 1718.0, "RPBE": 1721.0}, {"member": "F_N–H_i(+1)", "note": "In r²SCAN it lies 155% above the host's phonon bands. The light atom with the largest share is H (99%), which is nearest to Ga at 1.64 Å and Ga at 1.70 Å.", "r²SCAN": 1894.0, "HSE06": 1844.0, "PBEsol": 1830.0, "RPBE": 1898.0}, {"member": "F_i–H_i(0)", "note": "In r²SCAN it lies 379% above the host's phonon bands. The light atom with the largest share is H (94%), which is nearest to N at 1.01 Å.", "r²SCAN": 3555.0, "HSE06": 3636.0, "PBEsol": 3430.0, "RPBE": 3482.0}, {"member": "Mg_Ga–H_i(0)", "note": "In r²SCAN it lies 347% above the host's phonon bands. The light atom with the largest share is H (94%), which is nearest to N at 1.03 Å.", "r²SCAN": 3315.0, "HSE06": 3344.0, "PBEsol": 3152.0, "RPBE": 3234.0}, {"member": "Al_Ga–H_i(+1)", "note": "In r²SCAN it lies 378% above the host's phonon bands. The light atom with the largest share is H (94%), which is nearest to N at 1.01 Å and Ga at 1.92 Å.", "r²SCAN": 3549.0, "HSE06": 3637.0, "PBEsol": 3441.0, "RPBE": 3516.0}, {"member": "Al_Ga–H_i(-1)", "note": "In r²SCAN it lies 110% above the host's phonon bands. The light atom with the largest share is H (97%), which is nearest to Al at 1.76 Å and Ga at 1.83 Å.", "r²SCAN": 1555.0, "HSE06": 1551.0, "PBEsol": 1490.0, "RPBE": 1515.0}, {"member": "Si_Ga–H_i(0)", "note": "In r²SCAN it lies 138% above the host's phonon bands. The light atom with the largest share is H (97%), which is nearest to Si at 1.59 Å and Ga at 1.93 Å.", "r²SCAN": 1764.0, "HSE06": 1764.0, "PBEsol": 1701.0, "RPBE": 1734.0}, {"member": "P_N–H_i(+1)", "note": "In r²SCAN it lies 345% above the host's phonon bands. The light atom with the largest share is H (94%), which is nearest to N at 1.02 Å and Ga at 1.88 Å. Its form may be metastable in r²SCAN.", "r²SCAN": 3300.0, "HSE06": 3390.0, "PBEsol": 3156.0, "RPBE": 3208.0}, {"member": "P_N–H_i(-1)", "note": "In r²SCAN it lies 144% above the host's phonon bands. The light atom with the largest share is H (98%), which is nearest to Ga at 1.64 Å and Ga at 1.89 Å.", "r²SCAN": 1810.0, "HSE06": 1801.0, "PBEsol": 1728.0, "RPBE": 1735.0}, {"member": "S_N–H_i(0)", "note": "In r²SCAN it lies 154% above the host's phonon bands. The light atom with the largest share is H (98%), which is nearest to Ga at 1.62 Å and Ga at 1.89 Å.", "r²SCAN": 1884.0, "HSE06": 1881.0, "PBEsol": 1802.0, "RPBE": 1810.0}, {"member": "Ca_Ga–H_i(0)", "note": "In r²SCAN it lies 360% above the host's phonon bands. The light atom with the largest share is H (94%), which is nearest to N at 1.02 Å.", "r²SCAN": 3417.0, "HSE06": 3447.0, "PBEsol": 3253.0, "RPBE": 3337.0}, {"member": "Sc_Ga–H_i(+1)", "note": "In r²SCAN it lies 350% above the host's phonon bands. The light atom with the largest share is H (94%), which is nearest to N at 1.02 Å.", "r²SCAN": 3340.0, "HSE06": 3372.0, "PBEsol": 3167.0, "RPBE": 3261.0}, {"member": "Sc_Ga–H_i(-1)", "note": "In r²SCAN it lies 121% above the host's phonon bands. The light atom with the largest share is H (98%), which is nearest to Ga at 1.84 Å and Sc at 1.85 Å.", "r²SCAN": 1642.0, "HSE06": 1655.0, "PBEsol": 1582.0, "RPBE": 1600.0}, {"member": "Mn_Ga–H_i(+1)", "note": "In r²SCAN it lies 360% above the host's phonon bands. The light atom with the largest share is H (94%), which is nearest to N at 1.02 Å and Mn at 1.92 Å.", "r²SCAN": 3413.0, "HSE06": 3551.0, "PBEsol": 3238.0, "RPBE": 3334.0}, {"member": "Mn_Ga–H_i(0)", "note": "In r²SCAN it lies 358% above the host's phonon bands. The light atom with the largest share is H (94%), which is nearest to N at 1.02 Å and Mn at 1.89 Å.", "r²SCAN": 3399.0, "HSE06": 3546.0, "PBEsol": 3220.0, "RPBE": 3321.0}, {"member": "Fe_Ga–H_i(+1)", "note": "In r²SCAN it lies 364% above the host's phonon bands. The light atom with the largest share is H (94%), which is nearest to N at 1.02 Å and Fe at 2.03 Å.", "r²SCAN": 3441.0, "HSE06": 3548.0, "PBEsol": 3271.0, "RPBE": 3367.0}, {"member": "Fe_Ga–H_i(0)", "note": "In r²SCAN it lies 326% above the host's phonon bands. The light atom with the largest share is H (94%), which is nearest to N at 1.03 Å and Fe at 1.85 Å.", "r²SCAN": 3161.0, "HSE06": 3395.0, "PBEsol": 3018.0, "RPBE": 3118.0}, {"member": "Zn_Ga–H_i(0)", "note": "In r²SCAN it lies 373% above the host's phonon bands. The light atom with the largest share is H (94%), which is nearest to N at 1.01 Å and Zn at 1.81 Å.", "r²SCAN": 3511.0, "HSE06": 3621.0, "PBEsol": 3388.0, "RPBE": 3474.0}, {"member": "Ge_Ga–H_i(0)", "note": "In r²SCAN it lies 131% above the host's phonon bands. The light atom with the largest share is H (98%), which is nearest to Ge at 1.66 Å and Ga at 1.92 Å.", "r²SCAN": 1717.0, "HSE06": 1702.0, "PBEsol": 1647.0, "RPBE": 1664.0}, {"member": "As_N–H_i(+1)", "note": "In r²SCAN it lies 323% above the host's phonon bands. The light atom with the largest share is H (94%), which is nearest to N at 1.03 Å and Ga at 1.89 Å.", "r²SCAN": 3136.0, "HSE06": 3228.0, "PBEsol": 2972.0, "RPBE": 2969.0}, {"member": "As_N–H_i(-1)", "note": "In r²SCAN it lies 152% above the host's phonon bands. The light atom with the largest share is H (98%), which is nearest to Ga at 1.61 Å and Ga at 1.90 Å.", "r²SCAN": 1872.0, "HSE06": 1863.0, "PBEsol": 1792.0, "RPBE": 1802.0}, {"member": "Cd_Ga–H_i(0)", "note": "In r²SCAN it lies 346% above the host's phonon bands. The light atom with the largest share is H (94%), which is nearest to N at 1.03 Å.", "r²SCAN": 3310.0, "HSE06": 3348.0, "PBEsol": 3133.0, "RPBE": 3223.0}, {"member": "In_Ga–H_i(+1)", "note": "In r²SCAN it lies 341% above the host's phonon bands. The light atom with the largest share is H (93%), which is nearest to N at 1.03 Å.", "r²SCAN": 3270.0, "HSE06": 3305.0, "PBEsol": 3084.0, "RPBE": 3181.0}, {"member": "In_Ga–H_i(-1)", "note": "In r²SCAN it lies 103% above the host's phonon bands. The light atom with the largest share is H (97%), which is nearest to Ga at 1.83 Å and Ga at 1.84 Å.", "r²SCAN": 1509.0, "HSE06": 1512.0, "PBEsol": 1444.0, "RPBE": 1464.0}, {"member": "Sn_Ga–H_i(0)", "note": "In r²SCAN it lies 131% above the host's phonon bands. The light atom with the largest share is H (98%), which is nearest to Sn at 1.82 Å and Ga at 1.91 Å.", "r²SCAN": 1717.0, "HSE06": 1715.0, "PBEsol": 1646.0, "RPBE": 1664.0}], "agreement": {"margin": 10.0, "all methods": {"on_each_member's_sign": {"agree": 35, "disagree": 0}, "on_each_pair's_order": {"agree": 551, "disagree": 24, "too_close_to_tell": 20}}, "HSE06 against r²SCAN": {"on_each_member's_sign": {"agree": 35, "disagree": 0}, "on_each_pair's_order": {"agree": 558, "disagree": 16, "too_close_to_tell": 21}, "mean_difference": 44.5, "mean_absolute_difference_as_percent_of_the_mean_size": 1.9, "mean_absolute_difference_in_changes_between_members_as_percent_of_their_mean_size": 6.6}, "PBEsol against r²SCAN": {"on_each_member's_sign": {"agree": 34, "disagree": 0}, "on_each_pair's_order": {"agree": 540, "disagree": 4, "too_close_to_tell": 17}, "mean_difference": -126.0, "mean_absolute_difference_as_percent_of_the_mean_size": 4.6, "mean_absolute_difference_in_changes_between_members_as_percent_of_their_mean_size": 6.3}, "RPBE against r²SCAN": {"on_each_member's_sign": {"agree": 34, "disagree": 0}, "on_each_pair's_order": {"agree": 539, "disagree": 4, "too_close_to_tell": 18}, "mean_difference": -63.1, "mean_absolute_difference_as_percent_of_the_mean_size": 2.3, "mean_absolute_difference_in_changes_between_members_as_percent_of_their_mean_size": 3.5}}}]}